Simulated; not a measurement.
{"title": "Electromigration through the bulk of HfAl: activation energies and diffusion coefficients", "crystal": {"formula": "HfAl", "structure": "CrB type", "space group": "Cmcm (63)", "r²SCAN conventional cell's edges in Å, and its angles": [3.25, 10.82, 4.272, 90.0, 90.0, 90.0]}, "method": "Plane-wave PAW DFT in our DFT code, in a periodic cell of 96 sites, at the perfect crystal's lattice at 0 K, with no spin–orbit coupling or zero-point energy. The learned potential PET-MAD proposed the starting structures, and gives none of the values. Structures and vibrations are r²SCAN's, without spin, with 0.25 eV of Gaussian smearing and k-points about 0.24 Å⁻¹ apart. Energies are single points on an interpolated mesh that is three times as fine, extrapolated from 0.15 eV of smearing to none, each with a search for lower electronic and magnetic states at 0.37 Å⁻¹. PBEsol and RPBE take those structures, scaled to their own volumes of the crystal. The smooth cutoff's middle is 360 eV in r²SCAN and 360 eV in the others. Each energy is corrected to zero pressure, by r²SCAN's stress and bulk modulus. Saddles are from climbing-image elastic bands, and each carrier counts only the lowest routes that were found.", "lab_check": "This method missed its lab check. The main method differed from the measured values of 12 energies of vacancies' formation and migration by 12% on average; 5 elements' activation energies of self-diffusion by 3% on average; 5 elements' diffusion coefficients at high temperatures by a factor of 6.9 on average (all too low); 7 tracers' activation energies in compounds by 27% on average (5 too high); and 4 tracers' diffusion coefficients in compounds by a factor of 110 on average (all too low). Those are in Al, Co, Cu, Mo, MoSi2, Ni2Si, Ni3Al, NiAl, TiAl and W, and we found no firm value for Ru, Rh or Ir. Only the compounds' tracers were outside our limits. Compounds were taken as exactly stoichiometric, though a slight excess of one element can move their energies by more than these misses.", "our_tests": "In r²SCAN, in five or six crystals of high symmetry, cells of over twice the size moved 24 single defects' formation energies by 2% on average (0.13 eV at most), and 10 vacancies' barriers by 2% (0.08 eV). One of those cells' 9 searches for an interstitial missed its lowest form, by 0.2 eV. Denser k-points moved such energies by under 1% on average, and prefactors by up to threefold. A second search, on another potential, repeated 20 of 20 defects' barriers, and VASP's single points differed on 13 by under 1% on average (0.04 eV at most). A search can still miss a lower form or route. ", "about": "A current moves atoms by biasing their diffusion, and this gives that diffusion through the bulk, from the listed carriers alone. Their walks' count of parallel paths can be threefold off. A narrow line's surfaces and boundaries are usually faster. An activation energy is the slope of an Arrhenius plot at 300 °C, and includes the carrier's formation. An element's D is its drift speed under a unit force on its atoms, times kT. It counts only net transport. Cycles that swap like atoms add nothing to it, so a tracer can diffuse many times faster, with a lower activation energy. The faster element's drift first changes the composition, while a void needs whole formula units to leave, whose D is that with the composition kept. The divacancy has one vacancy of each element, and an antisite's vacancy is on the sites that the antisite has joined. Defects are dilute and in equilibrium, which a real film may be far from at 400 °C or less. All methods take their entropies from r²SCAN's classical harmonic vibrations, with any under 1.0 THz raised to that, and with an even thermal expansion to first order. Electrons' and spins' entropies are left out. A compound's formation energies are effective ones: the slope of the Arrhenius plot of a defect's number at 300 °C, at a fixed composition, which is about zero for the defect that holds an excess. An excess of either element is held in solution, though a real crystal may shed it as another phase. The temperatures stand for a working chip, an accelerated test and the hottest step in making its wiring, at zero pressure. The current's force isn't calculated here.", "carriers that rest as other defects, in r²SCAN": {"Al antisite with a vacancy": "Al vacancy and 2 × Al on Hf's site", "Hf interstitial": "Hf on Al's site and Al interstitial"}, "by composition": {"stoichiometric": {"along a": {"each carrier's activation energy at its limiting saddle, eV": {"Al vacancy": {"r²SCAN": 4.06, "PBEsol": 3.81, "RPBE": 3.6}, "Hf vacancy": {"r²SCAN": 4.84, "PBEsol": 4.6, "RPBE": 4.33}, "Al antisite with a vacancy": {"r²SCAN": 5.93, "PBEsol": 5.55, "RPBE": 5.28}, "Hf antisite with a vacancy": {"r²SCAN": 4.81, "PBEsol": 4.42, "RPBE": 4.24}, "divacancy": {"r²SCAN": 5.54, "PBEsol": 5.26, "RPBE": 4.87}, "Al interstitial": {"r²SCAN": 3.59, "PBEsol": 3.29, "RPBE": 3.29}, "Hf interstitial": {"r²SCAN": 5.72, "PBEsol": 5.31, "RPBE": 5.18}}, "Al": {"set mainly, in r²SCAN at 300 °C, by the": "Al interstitial", "activation energy, eV": {"r²SCAN": 3.59, "PBEsol": 3.29, "RPBE": 3.29, "spread": "0.31 eV, or 9% of their mean size"}, "r²SCAN prefactor, cm²/s": 0.3, "r²SCAN activation volume, in atoms' volumes": 0.16, "log10 of D, in cm²/s": {"100 °C": {"r²SCAN": -49.1, "PBEsol": -44.9, "RPBE": -45.0, "spread": 4.2}, "300 °C": {"r²SCAN": -32.1, "PBEsol": -29.4, "RPBE": -29.5, "spread": 2.7}, "400 °C": {"r²SCAN": -27.4, "PBEsol": -25.1, "RPBE": -25.1, "spread": 2.3}}}, "Hf": {"set mainly, in r²SCAN at 300 °C, by the": "Hf antisite with a vacancy", "activation energy, eV": {"r²SCAN": 4.81, "PBEsol": 4.42, "RPBE": 4.24, "spread": "0.57 eV, or 13% of their mean size"}, "r²SCAN prefactor, cm²/s": 1.0, "r²SCAN activation volume, in atoms' volumes": 0.8, "log10 of D, in cm²/s": {"100 °C": {"r²SCAN": -64.8, "PBEsol": -59.7, "RPBE": -57.2, "spread": 7.6}, "300 °C": {"r²SCAN": -42.1, "PBEsol": -38.8, "RPBE": -37.2, "spread": 4.9}, "400 °C": {"r²SCAN": -35.8, "PBEsol": -33.0, "RPBE": -31.6, "spread": 4.2}}}, "whole formula units": {"set mainly, in r²SCAN at 300 °C, by the": "Hf antisite with a vacancy", "activation energy, eV": {"r²SCAN": 4.81, "PBEsol": 4.42, "RPBE": 4.24, "spread": "0.57 eV, or 13% of their mean size"}, "r²SCAN prefactor, cm²/s": 3.0, "r²SCAN activation volume, in atoms' volumes": 0.8, "log10 of D, in cm²/s": {"100 °C": {"r²SCAN": -64.5, "PBEsol": -59.4, "RPBE": -56.9, "spread": 7.6}, "300 °C": {"r²SCAN": -41.8, "PBEsol": -38.5, "RPBE": -36.9, "spread": 4.9}, "400 °C": {"r²SCAN": -35.5, "PBEsol": -32.7, "RPBE": -31.3, "spread": 4.2}}}}, "along b": {"each carrier's activation energy at its limiting saddle, eV": {"Al vacancy": {"r²SCAN": 7.73, "PBEsol": 7.44, "RPBE": 6.97}, "Hf vacancy": {"r²SCAN": 5.28, "PBEsol": 4.85, "RPBE": 4.66}, "Al antisite with a vacancy": {"r²SCAN": 6.28, "PBEsol": 5.8, "RPBE": 5.57}, "Hf antisite with a vacancy": {"r²SCAN": 5.81, "PBEsol": 5.26, "RPBE": 5.15}, "divacancy": {"r²SCAN": 7.03, "PBEsol": 6.8, "RPBE": 6.31}, "Al interstitial": {"r²SCAN": 4.9, "PBEsol": 4.56, "RPBE": 4.46}, "Hf interstitial": {"r²SCAN": 5.98, "PBEsol": 5.46, "RPBE": 5.57}}, "Al": {"set mainly, in r²SCAN at 300 °C, by the": "Al interstitial", "activation energy, eV": {"r²SCAN": 4.89, "PBEsol": 4.55, "RPBE": 4.46, "spread": "0.44 eV, or 9% of their mean size"}, "r²SCAN prefactor, cm²/s": 3.0, "r²SCAN activation volume, in atoms' volumes": 0.42, "log10 of D, in cm²/s": {"100 °C": {"r²SCAN": -65.6, "PBEsol": -61.0, "RPBE": -59.7, "spread": 5.9}, "300 °C": {"r²SCAN": -42.5, "PBEsol": -39.5, "RPBE": -38.7, "spread": 3.8}, "400 °C": {"r²SCAN": -36.1, "PBEsol": -33.6, "RPBE": -32.9, "spread": 3.2}}}, "Hf": {"set mainly, in r²SCAN at 300 °C, by the": "Hf vacancy", "activation energy, eV": {"r²SCAN": 5.24, "PBEsol": 4.82, "RPBE": 4.63, "spread": "0.61 eV, or 13% of their mean size"}, "r²SCAN prefactor, cm²/s": 0.8, "r²SCAN activation volume, in atoms' volumes": 0.93, "log10 of D, in cm²/s": {"100 °C": {"r²SCAN": -71.0, "PBEsol": -65.5, "RPBE": -62.9, "spread": 8.1}, "300 °C": {"r²SCAN": -46.2, "PBEsol": -42.8, "RPBE": -41.1, "spread": 5.1}, "400 °C": {"r²SCAN": -39.4, "PBEsol": -36.5, "RPBE": -35.0, "spread": 4.4}}}, "whole formula units": {"set mainly, in r²SCAN at 300 °C, by the": "Hf vacancy", "activation energy, eV": {"r²SCAN": 5.24, "PBEsol": 4.82, "RPBE": 4.63, "spread": "0.61 eV, or 13% of their mean size"}, "r²SCAN prefactor, cm²/s": 2.0, "r²SCAN activation volume, in atoms' volumes": 0.93, "log10 of D, in cm²/s": {"100 °C": {"r²SCAN": -70.7, "PBEsol": -65.2, "RPBE": -62.6, "spread": 8.1}, "300 °C": {"r²SCAN": -45.9, "PBEsol": -42.5, "RPBE": -40.8, "spread": 5.1}, "400 °C": {"r²SCAN": -39.1, "PBEsol": -36.2, "RPBE": -34.7, "spread": 4.4}}}}, "along c": {"each carrier's activation energy at its limiting saddle, eV": {"Al vacancy": {"r²SCAN": 3.32, "PBEsol": 3.11, "RPBE": 2.89}, "Hf vacancy": {"r²SCAN": 4.84, "PBEsol": 4.6, "RPBE": 4.33}, "Al antisite with a vacancy": {"r²SCAN": 5.93, "PBEsol": 5.55, "RPBE": 5.28}, "Hf antisite with a vacancy": {"r²SCAN": 4.33, "PBEsol": 4.01, "RPBE": 3.83}, "divacancy": {"r²SCAN": 5.65, "PBEsol": 5.37, "RPBE": 4.97}, "Al interstitial": {"r²SCAN": 4.8, "PBEsol": 4.51, "RPBE": 4.4}, "Hf interstitial": {"r²SCAN": 5.44, "PBEsol": 4.98, "RPBE": 5.1}}, "Al": {"set mainly, in r²SCAN at 300 °C, by the": "Al vacancy", "activation energy, eV": {"r²SCAN": 3.32, "PBEsol": 3.11, "RPBE": 2.89, "spread": "0.43 eV, or 14% of their mean size"}, "r²SCAN prefactor, cm²/s": 0.09, "r²SCAN activation volume, in atoms' volumes": 0.69, "log10 of D, in cm²/s": {"100 °C": {"r²SCAN": -45.9, "PBEsol": -43.0, "RPBE": -40.1, "spread": 5.8}, "300 °C": {"r²SCAN": -30.3, "PBEsol": -28.3, "RPBE": -26.5, "spread": 3.8}, "400 °C": {"r²SCAN": -25.9, "PBEsol": -24.3, "RPBE": -22.7, "spread": 3.2}}}, "Hf": {"set mainly, in r²SCAN at 300 °C, by the": "Hf antisite with a vacancy", "activation energy, eV": {"r²SCAN": 4.32, "PBEsol": 4.0, "RPBE": 3.82, "spread": "0.49 eV, or 12% of their mean size"}, "r²SCAN prefactor, cm²/s": 0.07, "r²SCAN activation volume, in atoms' volumes": 0.69, "log10 of D, in cm²/s": {"100 °C": {"r²SCAN": -59.4, "PBEsol": -55.1, "RPBE": -52.7, "spread": 6.7}, "300 °C": {"r²SCAN": -39.1, "PBEsol": -36.2, "RPBE": -34.7, "spread": 4.4}, "400 °C": {"r²SCAN": -33.5, "PBEsol": -31.0, "RPBE": -29.7, "spread": 3.8}}}, "whole formula units": {"set mainly, in r²SCAN at 300 °C, by the": "Hf antisite with a vacancy", "activation energy, eV": {"r²SCAN": 4.32, "PBEsol": 4.0, "RPBE": 3.82, "spread": "0.49 eV, or 12% of their mean size"}, "r²SCAN prefactor, cm²/s": 0.1, "r²SCAN activation volume, in atoms' volumes": 0.69, "log10 of D, in cm²/s": {"100 °C": {"r²SCAN": -59.1, "PBEsol": -54.8, "RPBE": -52.4, "spread": 6.7}, "300 °C": {"r²SCAN": -38.8, "PBEsol": -35.9, "RPBE": -34.4, "spread": 4.4}, "400 °C": {"r²SCAN": -33.2, "PBEsol": -30.7, "RPBE": -29.4, "spread": 3.8}}}}}, "0.2 at.% more Al": {"along a": {"each carrier's activation energy at its limiting saddle, eV": {"Al vacancy": {"r²SCAN": 4.73, "PBEsol": 4.4, "RPBE": 4.19}, "Hf vacancy": {"r²SCAN": 4.17, "PBEsol": 4.02, "RPBE": 3.73}, "Al antisite with a vacancy": {"r²SCAN": 3.92, "PBEsol": 3.79, "RPBE": 3.5}, "Hf antisite with a vacancy": {"r²SCAN": 6.82, "PBEsol": 6.19, "RPBE": 6.02}, "divacancy": {"r²SCAN": 5.54, "PBEsol": 5.26, "RPBE": 4.87}, "Al interstitial": {"r²SCAN": 2.92, "PBEsol": 2.7, "RPBE": 2.7}, "Hf interstitial": {"r²SCAN": 6.39, "PBEsol": 5.89, "RPBE": 5.78}}, "Al": {"set mainly, in r²SCAN at 300 °C, by the": "Al interstitial", "activation energy, eV": {"r²SCAN": 2.92, "PBEsol": 2.7, "RPBE": 2.7, "spread": "0.23 eV, or 8% of their mean size"}, "r²SCAN prefactor, cm²/s": 0.008, "r²SCAN activation volume, in atoms' volumes": 0.11, "log10 of D, in cm²/s": {"100 °C": {"r²SCAN": -41.6, "PBEsol": -38.6, "RPBE": -38.5, "spread": 3.1}, "300 °C": {"r²SCAN": -27.8, "PBEsol": -25.8, "RPBE": -25.8, "spread": 2.0}, "400 °C": {"r²SCAN": -24.0, "PBEsol": -22.3, "RPBE": -22.3, "spread": 1.7}}}, "Hf": {"set mainly, in r²SCAN at 300 °C, by the": "Al antisite with a vacancy", "shares in that control, as d ln D / d ln(the carrier's rate)": {"Hf vacancy": 0.38, "Al antisite with a vacancy": 0.62}, "activation energy, eV": {"r²SCAN": 4.03, "PBEsol": 3.92, "RPBE": 3.62, "spread": "0.41 eV, or 11% of their mean size"}, "r²SCAN prefactor, cm²/s": 0.0007, "r²SCAN activation volume, in atoms' volumes": 1.03, "log10 of D, in cm²/s": {"100 °C": {"r²SCAN": -57.4, "PBEsol": -55.6, "RPBE": -51.7, "spread": 5.7}, "300 °C": {"r²SCAN": -38.6, "PBEsol": -37.4, "RPBE": -34.9, "spread": 3.7}, "400 °C": {"r²SCAN": -33.3, "PBEsol": -32.2, "RPBE": -30.1, "spread": 3.2}}}, "whole formula units": {"set mainly, in r²SCAN at 300 °C, by the": "Al antisite with a vacancy", "shares in that control, as d ln D / d ln(the carrier's rate)": {"Hf vacancy": 0.38, "Al antisite with a vacancy": 0.62}, "activation energy, eV": {"r²SCAN": 4.03, "PBEsol": 3.92, "RPBE": 3.62, "spread": "0.41 eV, or 11% of their mean size"}, "r²SCAN prefactor, cm²/s": 0.001, "r²SCAN activation volume, in atoms' volumes": 1.03, "log10 of D, in cm²/s": {"100 °C": {"r²SCAN": -57.1, "PBEsol": -55.3, "RPBE": -51.4, "spread": 5.7}, "300 °C": {"r²SCAN": -38.3, "PBEsol": -37.1, "RPBE": -34.6, "spread": 3.7}, "400 °C": {"r²SCAN": -33.0, "PBEsol": -31.9, "RPBE": -29.8, "spread": 3.2}}}}, "along b": {"each carrier's activation energy at its limiting saddle, eV": {"Al vacancy": {"r²SCAN": 8.41, "PBEsol": 8.03, "RPBE": 7.56}, "Hf vacancy": {"r²SCAN": 4.61, "PBEsol": 4.26, "RPBE": 4.06}, "Al antisite with a vacancy": {"r²SCAN": 4.27, "PBEsol": 4.04, "RPBE": 3.79}, "Hf antisite with a vacancy": {"r²SCAN": 7.83, "PBEsol": 7.03, "RPBE": 6.94}, "divacancy": {"r²SCAN": 7.03, "PBEsol": 6.8, "RPBE": 6.31}, "Al interstitial": {"r²SCAN": 4.23, "PBEsol": 3.97, "RPBE": 3.87}, "Hf interstitial": {"r²SCAN": 6.65, "PBEsol": 6.04, "RPBE": 6.16}}, "Al": {"set mainly, in r²SCAN at 300 °C, by the": "Al interstitial", "activation energy, eV": {"r²SCAN": 4.22, "PBEsol": 3.96, "RPBE": 3.86, "spread": "0.36 eV, or 9% of their mean size"}, "r²SCAN prefactor, cm²/s": 0.09, "r²SCAN activation volume, in atoms' volumes": 0.37, "log10 of D, in cm²/s": {"100 °C": {"r²SCAN": -58.1, "PBEsol": -54.6, "RPBE": -53.2, "spread": 4.9}, "300 °C": {"r²SCAN": -38.2, "PBEsol": -35.9, "RPBE": -35.0, "spread": 3.2}, "400 °C": {"r²SCAN": -32.7, "PBEsol": -30.8, "RPBE": -30.0, "spread": 2.7}}}, "Hf": {"set mainly, in r²SCAN at 300 °C, by the": "Al antisite with a vacancy", "activation energy, eV": {"r²SCAN": 4.25, "PBEsol": 4.1, "RPBE": 3.82, "spread": "0.43 eV, or 11% of their mean size"}, "r²SCAN prefactor, cm²/s": 0.0003, "r²SCAN activation volume, in atoms' volumes": 0.9, "log10 of D, in cm²/s": {"100 °C": {"r²SCAN": -60.9, "PBEsol": -57.9, "RPBE": -54.6, "spread": 6.3}, "300 °C": {"r²SCAN": -40.9, "PBEsol": -38.8, "RPBE": -36.8, "spread": 4.1}, "400 °C": {"r²SCAN": -35.3, "PBEsol": -33.4, "RPBE": -31.8, "spread": 3.5}}}, "whole formula units": {"set mainly, in r²SCAN at 300 °C, by the": "Al antisite with a vacancy", "activation energy, eV": {"r²SCAN": 4.25, "PBEsol": 4.1, "RPBE": 3.82, "spread": "0.43 eV, or 11% of their mean size"}, "r²SCAN prefactor, cm²/s": 0.0007, "r²SCAN activation volume, in atoms' volumes": 0.9, "log10 of D, in cm²/s": {"100 °C": {"r²SCAN": -60.6, "PBEsol": -57.6, "RPBE": -54.4, "spread": 6.2}, "300 °C": {"r²SCAN": -40.6, "PBEsol": -38.5, "RPBE": -36.5, "spread": 4.1}, "400 °C": {"r²SCAN": -35.0, "PBEsol": -33.1, "RPBE": -31.5, "spread": 3.5}}}}, "along c": {"each carrier's activation energy at its limiting saddle, eV": {"Al vacancy": {"r²SCAN": 3.99, "PBEsol": 3.69, "RPBE": 3.49}, "Hf vacancy": {"r²SCAN": 4.17, "PBEsol": 4.02, "RPBE": 3.73}, "Al antisite with a vacancy": {"r²SCAN": 3.92, "PBEsol": 3.79, "RPBE": 3.5}, "Hf antisite with a vacancy": {"r²SCAN": 6.34, "PBEsol": 5.77, "RPBE": 5.61}, "divacancy": {"r²SCAN": 5.65, "PBEsol": 5.37, "RPBE": 4.97}, "Al interstitial": {"r²SCAN": 4.13, "PBEsol": 3.92, "RPBE": 3.8}, "Hf interstitial": {"r²SCAN": 6.11, "PBEsol": 5.57, "RPBE": 5.69}}, "Al": {"set mainly, in r²SCAN at 300 °C, by the": "Al vacancy", "activation energy, eV": {"r²SCAN": 3.99, "PBEsol": 3.69, "RPBE": 3.49, "spread": "0.51 eV, or 14% of their mean size"}, "r²SCAN prefactor, cm²/s": 3.0, "r²SCAN activation volume, in atoms' volumes": 0.75, "log10 of D, in cm²/s": {"100 °C": {"r²SCAN": -53.4, "PBEsol": -49.3, "RPBE": -46.6, "spread": 6.8}, "300 °C": {"r²SCAN": -34.6, "PBEsol": -31.9, "RPBE": -30.1, "spread": 4.5}, "400 °C": {"r²SCAN": -29.4, "PBEsol": -27.1, "RPBE": -25.6, "spread": 3.8}}}, "Hf": {"set mainly, in r²SCAN at 300 °C, by the": "Al antisite with a vacancy", "shares in that control, as d ln D / d ln(the carrier's rate)": {"Hf vacancy": 0.36, "Al antisite with a vacancy": 0.64}, "activation energy, eV": {"r²SCAN": 4.02, "PBEsol": 3.91, "RPBE": 3.62, "spread": "0.40 eV, or 10% of their mean size"}, "r²SCAN prefactor, cm²/s": 0.001, "r²SCAN activation volume, in atoms' volumes": 1.03, "log10 of D, in cm²/s": {"100 °C": {"r²SCAN": -57.1, "PBEsol": -55.3, "RPBE": -51.4, "spread": 5.7}, "300 °C": {"r²SCAN": -38.4, "PBEsol": -37.1, "RPBE": -34.6, "spread": 3.8}, "400 °C": {"r²SCAN": -33.1, "PBEsol": -32.0, "RPBE": -29.9, "spread": 3.2}}}, "whole formula units": {"set mainly, in r²SCAN at 300 °C, by the": "Al antisite with a vacancy", "shares in that control, as d ln D / d ln(the carrier's rate)": {"Hf vacancy": 0.36, "Al antisite with a vacancy": 0.64}, "activation energy, eV": {"r²SCAN": 4.02, "PBEsol": 3.91, "RPBE": 3.62, "spread": "0.40 eV, or 10% of their mean size"}, "r²SCAN prefactor, cm²/s": 0.002, "r²SCAN activation volume, in atoms' volumes": 1.03, "log10 of D, in cm²/s": {"100 °C": {"r²SCAN": -56.8, "PBEsol": -55.0, "RPBE": -51.1, "spread": 5.7}, "300 °C": {"r²SCAN": -38.1, "PBEsol": -36.8, "RPBE": -34.3, "spread": 3.8}, "400 °C": {"r²SCAN": -32.8, "PBEsol": -31.7, "RPBE": -29.6, "spread": 3.2}}}}}, "0.2 at.% more Hf": {"along a": {"each carrier's activation energy at its limiting saddle, eV": {"Al vacancy": {"r²SCAN": 3.39, "PBEsol": 3.22, "RPBE": 3.0}, "Hf vacancy": {"r²SCAN": 5.51, "PBEsol": 5.19, "RPBE": 4.92}, "Al antisite with a vacancy": {"r²SCAN": 7.94, "PBEsol": 7.31, "RPBE": 7.07}, "Hf antisite with a vacancy": {"r²SCAN": 2.79, "PBEsol": 2.66, "RPBE": 2.46}, "divacancy": {"r²SCAN": 5.54, "PBEsol": 5.26, "RPBE": 4.87}, "Al interstitial": {"r²SCAN": 4.26, "PBEsol": 3.87, "RPBE": 3.89}, "Hf interstitial": {"r²SCAN": 5.05, "PBEsol": 4.72, "RPBE": 4.59}}, "Al": {"set mainly, in r²SCAN at 300 °C, by the": "Hf antisite with a vacancy", "activation energy, eV": {"r²SCAN": 2.79, "PBEsol": 2.66, "RPBE": 2.46, "spread": "0.34 eV, or 13% of their mean size"}, "r²SCAN prefactor, cm²/s": 0.0001, "r²SCAN activation volume, in atoms' volumes": 0.63, "log10 of D, in cm²/s": {"100 °C": {"r²SCAN": -41.7, "PBEsol": -40.0, "RPBE": -37.2, "spread": 4.5}, "300 °C": {"r²SCAN": -28.6, "PBEsol": -27.4, "RPBE": -25.6, "spread": 3.0}, "400 °C": {"r²SCAN": -24.9, "PBEsol": -23.9, "RPBE": -22.4, "spread": 2.5}}}, "Hf": {"set mainly, in r²SCAN at 300 °C, by the": "Hf antisite with a vacancy", "activation energy, eV": {"r²SCAN": 2.79, "PBEsol": 2.66, "RPBE": 2.45, "spread": "0.34 eV, or 13% of their mean size"}, "r²SCAN prefactor, cm²/s": 2e-05, "r²SCAN activation volume, in atoms' volumes": 0.63, "log10 of D, in cm²/s": {"100 °C": {"r²SCAN": -42.3, "PBEsol": -40.6, "RPBE": -37.8, "spread": 4.5}, "300 °C": {"r²SCAN": -29.2, "PBEsol": -28.0, "RPBE": -26.2, "spread": 3.0}, "400 °C": {"r²SCAN": -25.5, "PBEsol": -24.6, "RPBE": -23.0, "spread": 2.5}}}, "whole formula units": {"set mainly, in r²SCAN at 300 °C, by the": "Al vacancy", "activation energy, eV": {"r²SCAN": 3.39, "PBEsol": 3.22, "RPBE": 3.0, "spread": "0.39 eV, or 12% of their mean size"}, "r²SCAN prefactor, cm²/s": 0.004, "r²SCAN activation volume, in atoms' volumes": 0.72, "log10 of D, in cm²/s": {"100 °C": {"r²SCAN": -48.2, "PBEsol": -46.0, "RPBE": -43.0, "spread": 5.2}, "300 °C": {"r²SCAN": -32.2, "PBEsol": -30.8, "RPBE": -28.8, "spread": 3.4}, "400 °C": {"r²SCAN": -27.8, "PBEsol": -26.6, "RPBE": -24.9, "spread": 2.9}}}}, "along b": {"each carrier's activation energy at its limiting saddle, eV": {"Al vacancy": {"r²SCAN": 7.06, "PBEsol": 6.85, "RPBE": 6.37}, "Hf vacancy": {"r²SCAN": 5.95, "PBEsol": 5.43, "RPBE": 5.25}, "Al antisite with a vacancy": {"r²SCAN": 8.29, "PBEsol": 7.56, "RPBE": 7.35}, "Hf antisite with a vacancy": {"r²SCAN": 3.8, "PBEsol": 3.5, "RPBE": 3.37}, "divacancy": {"r²SCAN": 7.03, "PBEsol": 6.8, "RPBE": 6.31}, "Al interstitial": {"r²SCAN": 5.57, "PBEsol": 5.14, "RPBE": 5.06}, "Hf interstitial": {"r²SCAN": 5.3, "PBEsol": 4.87, "RPBE": 4.97}}, "Al": {"set mainly, in r²SCAN at 300 °C, by the": "Hf antisite with a vacancy", "activation energy, eV": {"r²SCAN": 3.8, "PBEsol": 3.5, "RPBE": 3.36, "spread": "0.43 eV, or 12% of their mean size"}, "r²SCAN prefactor, cm²/s": 0.0007, "r²SCAN activation volume, in atoms' volumes": 0.65, "log10 of D, in cm²/s": {"100 °C": {"r²SCAN": -54.4, "PBEsol": -50.4, "RPBE": -48.5, "spread": 5.9}, "300 °C": {"r²SCAN": -36.5, "PBEsol": -33.9, "RPBE": -32.7, "spread": 3.8}, "400 °C": {"r²SCAN": -31.6, "PBEsol": -29.4, "RPBE": -28.3, "spread": 3.3}}}, "Hf": {"set mainly, in r²SCAN at 300 °C, by the": "Hf antisite with a vacancy", "activation energy, eV": {"r²SCAN": 3.8, "PBEsol": 3.5, "RPBE": 3.36, "spread": "0.43 eV, or 12% of their mean size"}, "r²SCAN prefactor, cm²/s": 0.0002, "r²SCAN activation volume, in atoms' volumes": 0.65, "log10 of D, in cm²/s": {"100 °C": {"r²SCAN": -55.0, "PBEsol": -51.0, "RPBE": -49.1, "spread": 5.9}, "300 °C": {"r²SCAN": -37.1, "PBEsol": -34.5, "RPBE": -33.3, "spread": 3.8}, "400 °C": {"r²SCAN": -32.2, "PBEsol": -30.0, "RPBE": -28.9, "spread": 3.3}}}, "whole formula units": {"set mainly, in r²SCAN at 300 °C, by the": "Al interstitial", "shares in that control, as d ln D / d ln(the carrier's rate)": {"Al interstitial": 0.51, "Hf interstitial": 0.49}, "activation energy, eV": {"r²SCAN": 5.43, "PBEsol": 4.99, "RPBE": 5.05, "spread": "0.45 eV, or 9% of their mean size"}, "r²SCAN prefactor, cm²/s": 4.0, "r²SCAN activation volume, in atoms' volumes": 0.37, "log10 of D, in cm²/s": {"100 °C": {"r²SCAN": -72.5, "PBEsol": -66.6, "RPBE": -66.8, "spread": 5.9}, "300 °C": {"r²SCAN": -47.2, "PBEsol": -43.4, "RPBE": -43.0, "spread": 4.2}, "400 °C": {"r²SCAN": -40.1, "PBEsol": -36.9, "RPBE": -36.4, "spread": 3.7}}}}, "along c": {"each carrier's activation energy at its limiting saddle, eV": {"Al vacancy": {"r²SCAN": 2.65, "PBEsol": 2.52, "RPBE": 2.3}, "Hf vacancy": {"r²SCAN": 5.51, "PBEsol": 5.19, "RPBE": 4.92}, "Al antisite with a vacancy": {"r²SCAN": 7.94, "PBEsol": 7.31, "RPBE": 7.07}, "Hf antisite with a vacancy": {"r²SCAN": 2.32, "PBEsol": 2.25, "RPBE": 2.04}, "divacancy": {"r²SCAN": 5.65, "PBEsol": 5.37, "RPBE": 4.97}, "Al interstitial": {"r²SCAN": 5.47, "PBEsol": 5.09, "RPBE": 4.99}, "Hf interstitial": {"r²SCAN": 4.77, "PBEsol": 4.39, "RPBE": 4.5}}, "Al": {"set mainly, in r²SCAN at 300 °C, by the": "Hf antisite with a vacancy", "activation energy, eV": {"r²SCAN": 2.4, "PBEsol": 2.39, "RPBE": 2.21, "spread": "0.20 eV, or 8% of their mean size"}, "r²SCAN prefactor, cm²/s": 6e-05, "r²SCAN activation volume, in atoms' volumes": 0.57, "log10 of D, in cm²/s": {"100 °C": {"r²SCAN": -36.4, "PBEsol": -35.4, "RPBE": -32.6, "spread": 3.8}, "300 °C": {"r²SCAN": -25.4, "PBEsol": -24.5, "RPBE": -22.6, "spread": 2.8}, "400 °C": {"r²SCAN": -22.2, "PBEsol": -21.3, "RPBE": -19.7, "spread": 2.5}}}, "Hf": {"set mainly, in r²SCAN at 300 °C, by the": "Hf antisite with a vacancy", "activation energy, eV": {"r²SCAN": 2.31, "PBEsol": 2.24, "RPBE": 2.04, "spread": "0.27 eV, or 12% of their mean size"}, "r²SCAN prefactor, cm²/s": 1e-06, "r²SCAN activation volume, in atoms' volumes": 0.54, "log10 of D, in cm²/s": {"100 °C": {"r²SCAN": -37.0, "PBEsol": -36.0, "RPBE": -33.3, "spread": 3.7}, "300 °C": {"r²SCAN": -26.1, "PBEsol": -25.4, "RPBE": -23.7, "spread": 2.4}, "400 °C": {"r²SCAN": -23.1, "PBEsol": -22.5, "RPBE": -21.0, "spread": 2.1}}}, "whole formula units": {"set mainly, in r²SCAN at 300 °C, by the": "Al vacancy", "activation energy, eV": {"r²SCAN": 2.6, "PBEsol": 2.42, "RPBE": 2.18, "spread": "0.42 eV, or 18% of their mean size"}, "r²SCAN prefactor, cm²/s": 0.0002, "r²SCAN activation volume, in atoms' volumes": 0.63, "log10 of D, in cm²/s": {"100 °C": {"r²SCAN": -39.1, "PBEsol": -37.3, "RPBE": -34.3, "spread": 4.8}, "300 °C": {"r²SCAN": -26.6, "PBEsol": -25.6, "RPBE": -23.7, "spread": 2.9}, "400 °C": {"r²SCAN": -23.3, "PBEsol": -22.5, "RPBE": -20.9, "spread": 2.4}}}}}}, "for reference, copper, calculated alike": {"set mainly, in r²SCAN at 300 °C, by the": "Cu vacancy", "activation energy, eV": {"r²SCAN": 1.96, "PBEsol": 2.07, "RPBE": 1.68, "spread": "0.39 eV, or 20% of their mean size"}, "r²SCAN prefactor, cm²/s": 0.05, "r²SCAN activation volume, in atoms' volumes": 0.83, "log10 of D, in cm²/s": {"100 °C": {"r²SCAN": -27.8, "PBEsol": -29.3, "RPBE": -24.1, "spread": 5.2}, "300 °C": {"r²SCAN": -18.6, "PBEsol": -19.5, "RPBE": -16.1, "spread": 3.4}, "400 °C": {"r²SCAN": -16.0, "PBEsol": -16.8, "RPBE": -13.9, "spread": 2.9}}}, "doubts": ["Some of these results are doubtful; see the notes after them."], "notes_on_the_results": {"doubts": ["For the Al vacancy: The potential's search left paths untried or unsettled that might be lower along b.", "For the Al antisite with a vacancy: The potential's search left paths untried or unsettled that might be lower.", "For the Hf antisite with a vacancy: The potential's search left paths untried or unsettled that might be lower along b.", "For the divacancy: The potential's search left paths untried or unsettled that might be lower."]}}